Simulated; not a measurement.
{"formula": "BaAgCmSe3", "space_group": "Cmcm", "property": "effective masses", "method": {"name": "r²SCAN+rVV10 without spin–orbit coupling or phonons, as the bare bands' conductivity masses, averaged over each edge's carriers at 300 K", "program": "The DFT code and BoltzTraP2 26.3.1", "known_error": "We have no test on magnets or on f bands, whose masses depend strongly on the functional."}, "notes": ["A carrier's mass is the harmonic mean over directions.", "The distance to the next band is the least at one k-point, among the states within 0.1 eV of the edge.", "The moments are held in their order, which a real crystal may have lost at 300 K. Another order, even of nearly the same energy, can halve or double a heavy mass.", "In reality an actinide's 5f bands are much changed by spin–orbit coupling and by correlation, which are left out, so the figures for any edge that is made of them are only a rough guide.", "The remaining notes are on the crystal's structure and ground state.", "Nearly all the compounds of Cm from which the hull is built are copies of like elements' compounds, so a missing competing phase is likelier than usual.", "The gap in r²SCAN+rVV10 is typically 20 to 30% too narrow, by our tests.", "With spin–orbit coupling a gap in r²SCAN+rVV10 is usually too narrow, so it needn't be nearer the real one than the gap without.", "r²SCAN+rVV10 can choose the wrong magnetic order, or give one to a crystal that really has none."], "caution": "The crystal's structure or ground state is in some doubt; see the notes after the results.", "structure": {"cell": {"a": 4.296, "b": 14.134, "c": 10.801}, "sites": [["Ag", "4c", 0, 0.4697, 0.25], ["Ba", "4c", 0, 0.7502, 0.25], ["Cm", "4a", 0, 0, 0], ["Se", "4c", 0, 0.0799, 0.25], ["Se", "8f", 0, 0.3614, 0.0532]], "relaxed_in": "r²SCAN+rVV10", "starting_structure": "a guess, made by putting other elements into another crystal's structure, with its cell estimated from like compounds, by learned potentials and a fit to DFT's volumes"}, "values": {"electron_mass_mₑ": 0.78, "electron_masses_by_direction_mₑ": {"along a": 0.52, "along b": 1.0, "along c": 1.1}, "electron_density_of_states_mass_mₑ": 0.8, "effective_density_of_conduction_states_at_300_K_per_cm3": 1.8e+19, "distance_to_the_next_conduction_band_of_its_spin_eV": 0.25, "hole_mass_mₑ": 0.85, "hole_masses_by_direction_mₑ": {"along a": 0.59, "along c": 1.0, "along b": 1.2}, "hole_density_of_states_mass_mₑ": 0.94, "effective_density_of_valence_states_at_300_K_per_cm3": 2.3e+19, "distance_to_the_next_valence_band_of_its_spin_eV": 0.0}, "ground_state": {"method": "r²SCAN+rVV10", "program": "dft", "energy_above_hull_meV_per_atom": 0, "magnetic_order": "antiferromagnetic"}, "notes_on_the_results": {"notes": ["The magnetic cell is twice as large as the crystal's primitive cell. That folds the bands, so the next band can be the same one, brought from another wavevector.", "The remaining notes are on the crystal's structure and ground state.", "The ground state's band edges weren't searched for again with spin–orbit coupling, so its gap with that may be too wide."]}, "run_times": {"this_property": ["r²SCAN+rVV10 single point with band energies, 8 runs (24 atoms, 72 k-points, spin-polarised): from 3.9 min (bands at 32 k-points) to 24 min (bands at 160 k-points) on 16 vCPUs (Intel Xeon), summing to 90 min.", "BoltzTraP2, band interpolation and Boltzmann transport (24 atoms, 12 bands, 570 irreducible k-points): 17 s on 4 vCPUs (AMD EPYC).", "Together these used 24 vCPU-hours."]}}